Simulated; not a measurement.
{"film": "amorphous In–Ga–Zn oxide (In:Ga:Zn = 2:1:1)", "defect": "one H in an oxygen vacancy", "series": "Single H atoms in oxygen vacancies in amorphous In–Ga–Zn oxide (In:Ga:Zn = 2:1:1), from site to site", "method": "Plane-wave PAW DFT in our DFT code, at the one k-point (¼, ¼, ¼) and at the film's own fixed lattice. r²SCAN found the structures, with the middle of a smooth cutoff at 330 eV in the searches and then at 540 eV. HSE06, DD-PBE0 and HISS are single points at those structures, at 510 eV. DD-PBE0 has 1/ε∞ = 0.267 of exact exchange, by the film's calculated ε∞, and HISS is a double range-separated hybrid. An even number of electrons was relaxed without spin, and then tested for a lower magnetic state in r²SCAN, but in the hybrids only at saddles with a narrow gap. \"HSE06, relaxed\" is no single point, but has each structure converged again in HSE06. At each charge DFT relaxed starting structures about the site, and for a full shell that stayed there a learned potential proposed more. The lowest form at the site was taken, which needn't be the lowest in the cell. Where hops were searched, it then settled, step by step, into any lower minimum that it reaches with its electrons kept, either over less than 0.2 eV or, if that minimum is no hop away, by a way no higher than its lowest hop. Values are for the settled form unless they say otherwise. Only forms with the H on metal were searched, and a hydroxyl beside trapped electrons may lie lower. Further electrons count as the defect's if a metal within 4.2 Å of the H has a good share of them, so their trap may be a new bond beside it. Some starts at −1 moved metals or an O by 1 to 3 Å to make room for one, and how fast such a form arises is unknown. The learned potential followed up only the first round of those starts, and only where that gave a new or lower form. A hop moves an O or H by over 1.5 Å to another site, or changes what an H is bonded to. It keeps any trapped electrons at every minimum and saddle on its way, and in r²SCAN has a barrier back of at least 0.15 eV. Its barrier is r²SCAN's highest saddle over the start, with no zero-point energy or correction for images. Where it has several, those within 0.1 eV of that one were tested too, and some lower ones, as where its prefactor is large. Its rate adds the waiting time over any of them that lengthens the wait by a quarter or more in some method. An untested one may still be the slowest. A rate is along that one way, and counts no time in any minimum but the start. A hop's end may fall further. A single hop may be undone, so these aren't the activation energies of diffusion. Climbing-image nudged elastic bands (NEBs) ran towards the likeliest neighbouring minima. A saddle was sought at each hump, and any that converged was relaxed down both sides, until saddles, or NEBs with no hump, joined the two ends, or a few rounds had run. The lowest hops found are given, with each sort of end in turn. Rates are from harmonic transition-state theory with quantum modes and no thermal expansion, times Skodje and Truhlar's tunnelling factor for a parabolic barrier. A prefactor is one saddle's rate divided by exp(−barrier/kT), so it includes the zero-point energy, which the barrier leaves out. Every method's rate has r²SCAN's prefactor, in which any other mode within 15 cm⁻¹ of zero counts as 15. The modes are the whole cell's, at the lower cutoff. Structures and charges are r²SCAN's. In, Ga and Zn count as bonded to O within 2.65, 2.35 and 2.5 Å, and to H within 2.45, 2.2 and 2.25. A bond to O is broken or made if it passes that by 0.15 Å on both sides. Coordinates are in Å from the O, the vacant site, the H or the middle of two H.", "film's_making": "The film is modelled by 8 cubic, periodic and stoichiometric cells of 171 atoms, with no surface and no hydrogen of their own. A learned potential cooled each from a melt, at 10 K/ps from 1,900 to 700 K, at no pressure. r²SCAN relaxed the cells to zero pressure, though a cube keeps a shear stress of about 1 GPa, and aged them: it put a vacancy (neutral, and +2) or a proton at each O, or a hydride beside each metal atom, relaxed, undid that and relaxed again, and kept any form that was over 0.04 eV lower with no O–O or metal–metal bond. A wider search can still find lower ones. A sputtered or ALD film isn't made so, and its structure may differ.", "known_errors": "At 34 sites r²SCAN's search was repeated with twice the effort and another seed. Of their 50 lowest barriers, 37 stayed within 0.05 eV. The rest moved by a median of 24%, and three several-fold, mostly as the defect began in another form. At the full cutoff and with opposite finite differences, 12 hops' r²SCAN prefactors moved by 0.08 of a decade (root mean square; 20%), but the harmonic approximation itself wasn't tested. Converged again in cells eight times as large, in r²SCAN at the lower cutoff, 61 barriers moved by 0.10 eV (root mean square; 12% of their mean), and most where the defect rearranges the film widely. Nine more had saddles whose filled level lay over r²SCAN's conduction edge or within 0.3 eV of it, and at least four of those ionised. Even with their electrons kept at the defect, the nine fell by 25% on average (17% in HSE06 at those structures), and two by over 75%. At the same structures, 31 r²SCAN barriers differed in VASP by 0.05 eV (root mean square; 6%). Against the RPA at the same structures, 36 barriers of defects with H were on average 12% lower in r²SCAN, and 7 to 8% in HSE06 and DD-PBE0, while HISS's scattered by 12%. For 24 of bare vacancies, the root mean square difference was 5% in HSE06 and DD-PBE0, 10% in r²SCAN and 14% in HISS.", "lab_check": "We found no measured barrier or rate that is known to be this defect's, so these values are unchecked. Models of films' anneals and transistors' drift that were built on like calculations have missed their tests against measurements.", "cell": {"atoms": "In36 Ga18 Zn18 O99", "side_Å": 13.07, "film's_density_g/cm³": 6.1}, "site": "cell 1, site 74 (In2Zn2), an O that was chosen at random, apart from its cell's others", "charges": [{"charge": "+1", "start": {"vacant_O_site_in_the_perfect_film": {"its_metals_(and_how_many_O_each_has)": "Zn at 1.91 Å (4 O), Zn at 1.95 Å (4 O), In at 2.18 Å (6 O), In at 2.28 Å (5 O)", "Bader_charge_e": -1.27, "electron's_potential_energy_over_the_mean_at_O_eV": -0.07}, "hydrogen_is": "H on metal", "hydrogen": [{"nearest_O_Å": 2.718, "its_metals": "Zn at 1.65 Å (3 O), Zn at 1.81 Å (3 O)", "Bader_charge_e": -0.45}]}, "search": "36 relaxations at neighbouring places, 26 NEBs and 40 saddles", "ionising": "It can give electrons to the conduction band, as it becomes a hydroxyl. In r²SCAN the lowest such way found has its top 1.76 eV over the start. That is only an upper bound, and has no rate, since the band lies well over its true edge at this k-point.", "hops": [{"hop": "from H on metal to a hydroxyl", "saddles_on_the_way": 1, "H_moves_Å": [2.67], "film's_change": {"furthest_move": "O by 0.32 Å"}, "saddle": {"its_unstable_mode_moves_most": "H", "hydrogen": [{"nearest_O_Å": 1.437, "next_O_Å": 2.64, "between_those_O_Å": 3.13, "nearest_O's_metals": "Ga at 1.85 Å (4 O), Zn at 2.03 Å (4 O), In at 2.26 Å (5 O)", "its_metals": "Zn at 1.84 Å (3 O)", "Bader_charge_e": 0.09}], "atoms_within_3.5_Å_of_the_moving_H_xyz": "H 0.00 0.00 0.00; O 1.24 -0.20 0.70; Zn -1.79 -0.32 -0.32; Zn 0.20 -0.40 2.43; Ga 1.96 1.50 0.86; O 0.91 -0.78 -2.35; O 0.40 2.49 1.03; Zn -1.54 2.06 1.04; In 0.09 1.20 -2.62; O -1.54 -2.43 -0.25; O -1.44 0.60 2.44; O 1.29 -3.04 -0.28; In -0.07 -2.60 -2.06; O 1.20 2.71 -1.61; In 2.72 -1.91 0.78; O 0.37 -2.28 2.55", "imaginary_wavenumber_cm⁻¹": 1333}, "end": {"hydrogen_is": "a hydroxyl", "hydrogen": [{"nearest_O_Å": 0.986, "next_O_Å": 2.02, "between_those_O_Å": 2.98, "nearest_O's_metals": "Ga at 1.91 Å (4 O), Zn at 2.16 Å (4 O), In at 2.30 Å (5 O)", "Bader_charge_e": 0.62}], "trapped_electrons": {"of_the_highest_filled_level": "Zn with 3 O has 22% (and gains 0.62 e), Zn with 4 O has 10% (and gains 0.21 e), In with 5 O has 9% (and gains 0.27 e)", "closest_of_those_metals": "Zn–Zn at 2.60 Å, against 2.99 in the perfect film"}}, "end_over_the_start_eV": {"r²SCAN": 0.23, "HSE06": 0.28, "DD-PBE0": 0.32, "HISS": 0.6, "HSE06, relaxed": 0.27}, "barrier_eV": {"r²SCAN": 1.32, "HSE06": 1.47, "DD-PBE0": 1.52, "HISS": 1.8, "HSE06, relaxed": 1.47}, "barrier's_range_across_methods": {"eV": 0.48, "percent_of_their_mean": 32}, "zero-point_change_eV": -0.1, "rates": {"100 °C": {"prefactor_THz": 2200.0, "log10_of_the_rate_per_second": {"r²SCAN": -2.5, "HSE06": -4.6, "DD-PBE0": -5.2, "HISS": -8.9, "HSE06, relaxed": -4.5}, "range_in_decades": 6.5, "H's_rate_over_D's": 4.6}, "250 °C": {"prefactor_THz": 550.0, "log10_of_the_rate_per_second": {"r²SCAN": 2.0, "HSE06": 0.5, "DD-PBE0": 0.1, "HISS": -2.6, "HSE06, relaxed": 0.6}, "range_in_decades": 4.6, "H's_rate_over_D's": 2.3}, "400 °C": {"prefactor_THz": 340.0, "log10_of_the_rate_per_second": {"r²SCAN": 4.7, "HSE06": 3.5, "DD-PBE0": 3.2, "HISS": 1.1, "HSE06, relaxed": 3.5}, "range_in_decades": 3.6, "H's_rate_over_D's": 1.9}}}, {"hop": "from H on metal to a hydroxyl", "saddles_on_the_way": 1, "H_moves_Å": [2.4], "film's_change": {"furthest_move": "Zn by 0.30 Å"}, "saddle": {"its_unstable_mode_moves_most": "H", "hydrogen": [{"nearest_O_Å": 1.424, "next_O_Å": 2.57, "between_those_O_Å": 3.02, "nearest_O's_metals": "In at 2.11 Å (5 O), In at 2.18 Å (6 O), In at 2.24 Å (5 O)", "its_metals": "Zn at 1.73 Å (3 O), Zn at 1.94 Å (3 O), In at 2.37 Å (5 O)", "Bader_charge_e": -0.03}], "atoms_within_3.5_Å_of_the_moving_H_xyz": "H 0.00 0.00 0.00; O -1.21 0.74 -0.15; Zn 1.31 0.21 1.11; Zn 0.46 -1.88 -0.22; In -0.85 0.31 -2.19; O -1.19 -2.12 0.83; O 0.36 1.74 1.94; O -0.45 -1.80 -2.13; In -2.82 -0.61 0.40; O 1.14 -1.22 2.51; In -1.32 2.60 1.10; O 0.98 1.06 -2.90; Ga -1.04 -1.81 2.65; O 3.15 0.78 1.22", "imaginary_wavenumber_cm⁻¹": 1229}, "end": {"hydrogen_is": "a hydroxyl", "hydrogen": [{"nearest_O_Å": 0.976, "next_O_Å": 2.16, "between_those_O_Å": 2.75, "nearest_O's_metals": "In at 2.19 Å (5 O), In at 2.25 Å (6 O), In at 2.31 Å (5 O)", "Bader_charge_e": 0.54}], "trapped_electrons": {"of_the_highest_filled_level": "Zn with 3 O has 22% (and gains 0.58 e), Zn with 3 O has 15% (and gains 0.40 e), In with 5 O has 6% (and gains 0.18 e)", "closest_of_those_metals": "Zn–Zn at 2.56 Å, against 2.99 in the perfect film"}}, "end_over_the_start_eV": {"r²SCAN": 0.63, "HSE06": 0.62, "DD-PBE0": 0.65, "HISS": 0.85, "HSE06, relaxed": 0.62}, "barrier_eV": {"r²SCAN": 1.38, "HSE06": 1.49, "DD-PBE0": 1.53, "HISS": 1.74, "HSE06, relaxed": 1.49}, "barrier's_range_across_methods": {"eV": 0.36, "percent_of_their_mean": 24}, "zero-point_change_eV": -0.06, "rates": {"100 °C": {"prefactor_THz": 110.0, "log10_of_the_rate_per_second": {"r²SCAN": -4.6, "HSE06": -6.1, "DD-PBE0": -6.6, "HISS": -9.5, "HSE06, relaxed": -6.2}, "range_in_decades": 4.9, "H's_rate_over_D's": 3.2}, "250 °C": {"prefactor_THz": 42.0, "log10_of_the_rate_per_second": {"r²SCAN": 0.3, "HSE06": -0.7, "DD-PBE0": -1.1, "HISS": -3.2, "HSE06, relaxed": -0.8}, "range_in_decades": 3.5, "H's_rate_over_D's": 2.0}, "400 °C": {"prefactor_THz": 30.0, "log10_of_the_rate_per_second": {"r²SCAN": 3.2, "HSE06": 2.3, "DD-PBE0": 2.0, "HISS": 0.4, "HSE06, relaxed": 2.3}, "range_in_decades": 2.7, "H's_rate_over_D's": 1.7}}}, {"hop": "from H on metal to a hydroxyl", "saddles_on_the_way": 1, "H_moves_Å": [1.56], "film's_change": {"furthest_move": "Zn by 0.68 Å", "move_over_0.5_Å": "1 Zn"}, "saddle": {"its_unstable_mode_moves_most": "H", "hydrogen": [{"nearest_O_Å": 1.353, "next_O_Å": 2.73, "between_those_O_Å": 2.79, "nearest_O's_metals": "Ga at 1.90 Å (4 O), Ga at 1.90 Å (4 O), Zn at 2.19 Å (4 O)", "its_metals": "Zn at 1.96 Å (4 O), Zn at 2.08 Å (3 O)", "Bader_charge_e": 0.04}], "atoms_within_3.5_Å_of_the_moving_H_xyz": "H 0.00 0.00 0.00; O 0.74 0.86 0.74; Zn -1.41 0.72 1.15; Zn -1.42 -1.50 -0.27; In 0.46 -0.05 -2.52; Ga 2.45 0.06 0.97; O 1.91 -1.65 1.03; Ga 1.18 2.48 -0.16; O -1.00 -0.69 2.53; O 1.61 1.58 -1.72; Zn 0.64 -1.74 2.51; O 1.28 -2.04 -2.21; O -1.10 1.48 -2.78; O -3.16 1.18 0.07", "imaginary_wavenumber_cm⁻¹": 1427}, "end": {"hydrogen_is": "a hydroxyl", "hydrogen": [{"nearest_O_Å": 0.986, "next_O_Å": 2.51, "between_those_O_Å": 2.78, "nearest_O's_metals": "Ga at 1.91 Å (4 O), Ga at 1.93 Å (4 O)", "Bader_charge_e": 0.53}], "trapped_electrons": {"of_the_highest_filled_level": "Zn with 3 O has 20% (and gains 0.60 e), Zn with 3 O has 8% (and gains 0.23 e), In with 5 O has 7% (and gains 0.25 e)", "closest_of_those_metals": "Zn–Zn at 2.58 Å, against 2.99 in the perfect film"}}, "end_over_the_start_eV": {"r²SCAN": 0.85, "HSE06": 0.83, "DD-PBE0": 0.86, "HISS": 1.08}, "barrier_eV": {"r²SCAN": 1.42, "HSE06": 1.5, "DD-PBE0": 1.54, "HISS": 1.82, "HSE06, relaxed": 1.51}, "barrier's_range_across_methods": {"eV": 0.41, "percent_of_their_mean": 26}, "zero-point_change_eV": -0.09, "rates": {"100 °C": {"prefactor_THz": 740.0, "log10_of_the_rate_per_second": {"r²SCAN": -4.2, "HSE06": -5.4, "DD-PBE0": -6.0, "HISS": -9.7, "HSE06, relaxed": -5.5}, "range_in_decades": 5.5, "H's_rate_over_D's": 5.4}, "250 °C": {"prefactor_THz": 160.0, "log10_of_the_rate_per_second": {"r²SCAN": 0.6, "HSE06": -0.3, "DD-PBE0": -0.7, "HISS": -3.4, "HSE06, relaxed": -0.3}, "range_in_decades": 3.9, "H's_rate_over_D's": 2.4}, "400 °C": {"prefactor_THz": 96.0, "log10_of_the_rate_per_second": {"r²SCAN": 3.4, "HSE06": 2.7, "DD-PBE0": 2.4, "HISS": 0.3, "HSE06, relaxed": 2.7}, "range_in_decades": 3.0, "H's_rate_over_D's": 1.9}}, "notes": ["At the end, relaxing in HSE06 led to another structure, with a move of 1.6 Å, so that has no value."]}]}], "note_on_the_runs": "A run of rough relaxations has up to four, with the time of all and the steps of the longest.", "run_times": ["rough r²SCAN relaxations of a search, in our DFT code, 9 runs (171 atoms): 350 to 517 s each on 8 vCPUs (AMD EPYC).", "rough r²SCAN bands, with their saddles and descents, in our DFT code, 26 runs (171 atoms): 376 to 2,127 s each on 8 vCPUs (AMD EPYC).", "r²SCAN saddle search and single point, in our DFT code, 4 runs (171 atoms): 211 to 349 s each on 8 vCPUs (AMD EPYC).", "single points in HSE06, DD-PBE0, HISS, with the search for lower states, in our DFT code, 6 runs (171 atoms): 39 to 60 s each on one H200.", "HSE06 saddle search and single point, in our DFT code, 3 runs (171 atoms): 31 to 39 s each on one H200.", "r²SCAN relaxation and single point, in our DFT code, 3 runs (171 atoms): 172 to 310 s each on 8 vCPUs (AMD EPYC).", "HSE06 relaxation and single point, in our DFT code, 3 runs (171 atoms): 26 to 39 s each on one H200.", "the whole cell's rough r²SCAN force constants, by finite differences, in our DFT code, 4 runs (171 atoms): 181 to 220 s each on one H200."]}